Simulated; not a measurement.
{"title": "Ordered monolayers of R–SH (R = phenyl) on bare tetragonal SrTiO₃(001), TiO₂-ended", "method": "Plane-wave PAW DFT in VASP 6.6.1, at 0 K with no vibrations. rev-vdW-DF2 relaxed the structures, and r²SCAN+rVV10, optB88-vdW and BEEF-vdW are single points on those. The three vdW-DFs use VASP's recommended PAW datasets at 500 eV, and r²SCAN+rVV10 harder ones at 600 eV. The single points have real-space projectors, a dipole correction and on a metal a finer mesh of k-points than the relaxations. Smearing is Gaussian, of 0.15 eV on a metal and otherwise 0.03, and energies are extrapolated to none. At each density, rigid molecules with extended chains were packed from random starts, the learned potential PET-MAD-S with D3 relaxed and varied the best of those, and DFT relaxed the lowest few. The free molecule is the lowest of up to four conformers, with its chain extended. A second search on the potential began from the lowest arrangements of the heads and their protons that it had found with ethyl tails.", "known_errors": "This kind of calculation missed our marks against measured monolayers, each of which was compared at its measured density, or else at the one with the lowest energy per molecule. For 33 layers the change of work function was off by 0.5 to 0.6 eV (69 to 87%, by the functional), mostly too negative, which is about as poor as guessing one value. Only 8 of those were measured from a clean face, and there rev-vdW-DF2 was off by 0.4 eV (56%). The tilts of 22 were off by 23° (109%), mostly too large. The thicknesses of 13 were off by 18%, and the densities of 18 by 19%, both mostly too small. The energies are unchecked. A second, harder search of 55 random layers found a packing over 0.1 eV lower for 3 of them, by up to 0.3 eV (16%). It moved their changes of work function, which depend strongly on the packing, by about 0.14 eV (12%) on average, and by up to 1.6 eV. Finer k-points moved 16 layers' energies by at most 0.02 eV (0.3% on average). The layer is a perfect crystal with at most three molecules in its cell, on a flat face. So small a cell can space the heads unevenly, which overstates a layer's crowding. A real layer has disordered chains, domains and pinholes, and may rebuild the face, as thiolates do on Cu, Ag and Au by binding adatoms. The search started from the stated form of the head, with acidic protons free to move, so another form may be lower. No barrier to forming the layer, or to its falling apart, was calculated. The energies leave out the entropy that a gas loses on binding, and any solvent, so they don't by themselves say which density forms. ", "face": {"name": "bare tetragonal SrTiO₃(001), TiO₂-ended", "made": "The slab was cut from the bulk crystal, with 5 planes, of which the lowest 2 are held. Its back is bare and relaxed. It keeps the lattice constants of r²SCAN+rVV10, and was relaxed again in each layer's own cell.", "caveat": "This slab is the plain cut of the crystal's low-temperature form, and leaves out any reconstruction of the real face."}, "molecule": {"formula": "C₆H₆S", "smiles": "Sc1ccccc1", "R": "phenyl"}, "equation": "R–SH → RS* + H*", "notation": "* marks what is on the face, and a negative energy is downhill from the clean face and the gas. The H* is on one of the face's anions. A tilt is from the face's normal, and the thickness runs from the clean face's highest atom to each molecule's highest, both other than H, and is averaged over the cell's molecules. The change of work function is that of the vacuum level over the face, against that under the slab. It leaves out band bending.", "layers": [{"molecules_per_nm²": 4.95, "area_per_molecule_Å²": 20.2, "molecules_in_the_cell": 3, "k_points": "3×2", "energy_of_the_equation_per_molecule_eV": {"rev-vdW-DF2": -1.18, "r²SCAN+rVV10": -1.34, "optB88-vdW": -1.38, "BEEF-vdW": -0.81}, "energy_per_area_in_rev-vdW-DF2_eV_per_nm²": -5.8, "change_of_work_function_eV": {"rev-vdW-DF2": 0.4, "r²SCAN+rVV10": 0.58, "optB88-vdW": 0.39, "BEEF-vdW": 0.46}, "tilt_of_each_tail_degrees": [89, 75, 57], "thickness_Å": 5.7, "each_molecule's_bonds_to_the_face_Å": ["none", "S–Ti 2.42, C–Ti 2.81", "S–Ti 2.38"], "packings_relaxed_with_the_potential": 384, "DFT's_other_packings_above_it_eV_per_molecule": [0.01, 0.02, 0.11], "notes_on_the_results": {"doubts": ["Not every molecule has a bond to the face, going by distances.", "Protons moved as it relaxed. In each cell the molecules have given 2 to the face, where by the equation they give 3. The values are of the relaxed structure."]}}, {"molecules_per_nm²": 3.3, "area_per_molecule_Å²": 30.3, "molecules_in_the_cell": 1, "k_points": "3×3", "energy_of_the_equation_per_molecule_eV": {"rev-vdW-DF2": -1.43, "r²SCAN+rVV10": -1.69, "optB88-vdW": -1.63, "BEEF-vdW": -0.91}, "energy_per_area_in_rev-vdW-DF2_eV_per_nm²": -4.7, "change_of_work_function_eV": {"rev-vdW-DF2": -0.01, "r²SCAN+rVV10": 0.13, "optB88-vdW": -0.01, "BEEF-vdW": 0.05}, "tilt_of_each_tail_degrees": [73], "thickness_Å": 4.5, "each_molecule's_bonds_to_the_face_Å": ["S–Ti 2.40, C–Ti 2.85"], "packings_relaxed_with_the_potential": 154, "DFT's_other_packings_above_it_eV_per_molecule": [0.0, 0.03]}, {"molecules_per_nm²": 2.2, "area_per_molecule_Å²": 45.4, "molecules_in_the_cell": 2, "k_points": "2×2", "energy_of_the_equation_per_molecule_eV": {"rev-vdW-DF2": -1.65, "r²SCAN+rVV10": -1.89, "optB88-vdW": -1.86, "BEEF-vdW": -1.26}, "energy_per_area_in_rev-vdW-DF2_eV_per_nm²": -3.6, "change_of_work_function_eV": {"rev-vdW-DF2": 0.39, "r²SCAN+rVV10": 0.51, "optB88-vdW": 0.38, "BEEF-vdW": 0.43}, "tilt_of_each_tail_degrees": [82, 78], "thickness_Å": 3.4, "each_molecule's_bonds_to_the_face_Å": ["S–Ti 2.41", "S–Ti 2.40, C–Ti 2.85"], "packings_relaxed_with_the_potential": 317, "DFT's_other_packings_above_it_eV_per_molecule": [0.02, 0.03, 0.04]}], "between_the_densities": {"molecules_per_nm²_with_the_lowest_energy_per_molecule": {"rev-vdW-DF2": 2.2, "r²SCAN+rVV10": 2.2, "optB88-vdW": 2.2, "BEEF-vdW": 2.2}, "one_density_is_within_0.05_eV_of_the_lowest_in_every_method": true, "energy_of_each_added_molecule_eV": {"from 2.20 to 3.30 per nm²": {"rev-vdW-DF2": -1.0, "r²SCAN+rVV10": -1.3, "optB88-vdW": -1.2, "BEEF-vdW": -0.2}, "from 3.30 to 4.95 per nm²": {"rev-vdW-DF2": -0.7, "r²SCAN+rVV10": -0.6, "optB88-vdW": -0.9, "BEEF-vdW": -0.6}}, "note": "An added molecule's energy is a small difference between two layers, which magnifies their errors several times."}, "structure_of_one_layer": {"molecules_per_nm²": 3.3, "cell_Å": [[5.502, 0.0, 0.0], [0.0, 5.502, 0.0], [0.0, 0.0, 36.0]], "atoms_Å": ["Ti 2.75 2.67 1.09 held", "Ti 5.50 5.42 1.09 held", "O 1.37 1.44 1.02 held", "O 4.13 4.18 1.00 held", "O 4.11 1.43 1.01 held", "O 1.38 4.19 1.01 held", "Sr 5.50 2.71 2.84 held", "Sr 2.74 5.46 2.84 held", "O 2.76 2.79 2.94 held", "O 5.49 0.02 2.94 held", "Ti 5.52 5.47 4.98", "Ti 2.76 2.69 4.89", "O 4.05 4.19 5.01", "O 1.43 1.33 4.83", "O 1.32 4.08 4.96", "O 4.18 1.46 4.87", "Sr 2.77 5.46 6.86", "Sr 5.53 2.73 6.85", "O 0.02 0.17 6.87", "O 2.66 2.59 6.91", "Ti 2.85 2.71 8.75", "Ti 5.49 5.36 8.95", "O 1.08 1.69 9.06", "O 4.17 4.01 8.65", "O 3.91 1.26 8.90", "O 1.41 4.30 8.68", "S -0.01 -0.19 11.35", "C 1.10 -1.46 11.89", "C 0.70 -2.29 12.95", "C 1.51 -3.36 13.36", "C 2.72 -3.62 12.72", "C 3.17 -2.74 11.73", "C 2.38 -1.66 11.33", "H -0.26 -2.11 13.44", "H 1.16 -4.02 14.16", "H 3.34 -4.48 13.01", "H 4.17 -2.86 11.32", "H 2.78 -0.91 10.65", "H 0.58 2.20 9.73"]}, "run_times": ["rev-vdW-DF2 relaxation of a molecule in VASP, with the learned potential PET-MAD-S choosing the steps (13 atoms): 258 s on 32 vCPUs (AMD EPYC).", "single points of a molecule in VASP, in rev-vdW-DF2, optB88-vdW, BEEF-vdW (13 atoms): 193 s on 32 vCPUs (AMD EPYC).", "single points of a molecule in VASP, in r²SCAN+rVV10 (13 atoms): 223 s on 32 vCPUs (AMD EPYC).", "search over packings with the learned potential PET-MAD-S and D3, 12 runs (79 to 104 atoms): 514 to 1,234 s each on 32 vCPUs (AMD EPYC, Intel Xeon).", "rev-vdW-DF2 relaxation in VASP, with the learned potential PET-MAD-S choosing the steps, 12 runs (52 to 104 atoms): 430 to 4,188 s each on 32 vCPUs (AMD EPYC, Intel Xeon).", "single points in VASP, in rev-vdW-DF2, optB88-vdW, BEEF-vdW, 4 runs (52 to 104 atoms): 450 to 2,656 s each on 32 vCPUs (AMD EPYC, Intel Xeon).", "single points in VASP, in r²SCAN+rVV10, 6 runs (26 to 104 atoms): 466 to 2,542 s each on 32 vCPUs (AMD EPYC, Intel Xeon).", "single points in VASP, in rev-vdW-DF2, with spin, 2 runs (91 to 104 atoms): 537 to 914 s each on 32 vCPUs (AMD EPYC, Intel Xeon).", "search over packings with the learned potential PET-MAD-S and D3, 6 runs (35 to 39 atoms): 119 to 225 s each on 16 vCPUs (AMD EPYC, Intel Xeon).", "rev-vdW-DF2 relaxation in VASP, with the learned potential PET-MAD-S choosing the steps, 5 runs (26 to 39 atoms): 251 to 491 s each on 16 vCPUs (AMD EPYC, Intel Xeon).", "single points in VASP, in rev-vdW-DF2, optB88-vdW, BEEF-vdW, 2 runs (26 to 39 atoms): 328 to 479 s each on 16 vCPUs (AMD EPYC, Intel Xeon).", "single points in VASP, in rev-vdW-DF2, with spin (39 atoms): 295 s on 16 vCPUs (AMD EPYC)."]}